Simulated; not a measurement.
{"subject": "Segregation of S to the Σ5 (210)[001] symmetric tilt boundary of Au (fcc)", "series": ["Guests at the Σ5 (210)[001] symmetric tilt boundary of Au (fcc), in which the guest changes", "S at the grain boundaries of Au (fcc), in which the boundary changes", "S at the Σ5 (210)[001] symmetric tilt boundary of fcc metals, in which the host changes"], "method": "Plane-wave PAW r²SCAN, at a cutoff of 420 eV, with no spin–orbit coupling, zero-point energy or entropy. The periodic cell has 116 sites and one guest for every 0.76 nm² of the boundary, 8.2 Å from its images. Its size is fixed, and its second boundary, whose atoms are held, is 13.7 Å away. The learned potential PET-MAD proposed forms at the boundary from 82 starts. r²SCAN relaxed 8 of those forms, mostly the likeliest to be lowest. The perfect crystal, in a cell of 108 sites, was searched likewise. The starts had the guest both on sites and in holes, and an atom that it replaces goes to the perfect crystal. The boundary has more symmetry than the whole cell, so some of the forms that were relaxed may be near copies. Only the lowest of any that match is listed. A guest beside a vacancy wasn't tried, and a large one may lie lower there. Relaxations ran to 0.015 eV/Å, looser than the program's default, on 5 k-points with a Gaussian smearing of 0.25 eV. Each energy is a single point on 26 k-points, at a smearing of 0.15 eV, with a search for lower electronic states, extrapolated to no smearing. In those the program solves a few k-points and interpolates to the rest, which isn't its default, and the search's trials take a coarser mesh. The other cells' meshes are about as dense. The other methods are such single points on r²SCAN's lowest structures, scaled to their own volume of Au: PBEsol (330 eV, lengths × 0.9893) and RPBE (330 eV, lengths × 1.0183). Neighbours are an element's atoms up to 1.25 times as far as its nearest. A segregation energy is a form's energy less that of the guest's lowest form in the perfect crystal, so a negative one means that the boundary binds it. Whether the guest would dissolve or precipitate isn't tested.", "known_errors": "In our tests on 14 cases in metals, twice the area moved the lowest segregation energy by 0.04 eV on average (6% of the mean size, and at most 0.20 eV), and the change in the work of separation by 0.05 eV on average (5% of the mean size, and at most 0.39 eV). Harder searches on other potentials found a form over 0.05 eV lower, in the bulk or at the boundary, in none of 40 random cases, and on the faces in 1 of 40.", "lab_check": "This sort missed its lab check, of segregation energies in metals. Differences between guests' enthalpies in one metal were off by 0.43 eV, or 139% of their measured size. The median of three of our higher-energy boundaries stood for a polycrystal. Ours is the lowest site's energy at 0 K, while a measurement is made hot, and averages over many sites.", "clean_boundary": {"method": "r²SCAN", "crystal": "fcc", "sigma": 5, "disorientation_deg": 36.87, "energy_J_m2": 0.393, "excess_volume_A": 0.35, "work_of_separation_J_m2": 1.65, "roomiest_hole_radius_A": 2.23, "roomiest_hole_radius_in_the_bulk_A": 2.06, "repeat_in_coincidence_cells": 4, "found_by": "A search of 22,169 trials on interatomic potentials, ranked by the learned PET-MAD, varied the grains' slide, the boundary's number of atoms and its repeat, at the crystal's composition. r²SCAN relaxed the lowest candidates, and this is the lowest of those that ended soundly, or the simplest that ties with it. Another form lies within 3% of its energy."}, "in_the_perfect_crystal": [{"form": "in place of Au", "r²SCAN": {"site_without_the_guest": {"neighbours": "12 Au at a mean 2.92 Å", "Voronoi_volume_A3": 17.5}, "guest_off_that_site_A": 0.72, "guest_to_neighbours_A": {"Au": [2.5, 2.5, 2.5, 3.01, 3.02, 3.02, 3.04, 3.04, 3.05]}, "guest_Voronoi_volume_A3": 17.9, "largest_move_of_the_host_A": 0.16, "guest_Bader_charge_e": -0.34}}, {"form": "interstitial", "r²SCAN": {"nearest_site_of_the_clean_cell_A": 1.78, "guest_to_neighbours_A": {"Au": [2.3, 2.3, 2.3, 2.3]}, "guest_Voronoi_volume_A3": 16.0, "largest_move_of_the_host_A": 0.52, "guest_Bader_charge_e": -0.26, "above_the_lowest_eV": 1.16}}], "at_the_boundary": [{"form": "in place of Au, 0.9 Å from the plane", "r²SCAN": {"site_without_the_guest": {"neighbours": "11 Au at a mean 2.93 Å", "Voronoi_volume_A3": 18.3}, "guest_off_that_site_A": 0.81, "guest_to_neighbours_A": {"Au": [2.4, 2.47, 2.51, 2.63, 2.86]}, "guest_Voronoi_volume_A3": 18.5, "largest_move_of_the_host_A": 0.37, "guest_Bader_charge_e": -0.33, "segregation_energy_eV": -0.66}}, {"form": "in place of Au, 1.0 Å from the plane", "r²SCAN": {"site_without_the_guest": {"neighbours": "11 Au at a mean 2.95 Å", "Voronoi_volume_A3": 18.9}, "guest_off_that_site_A": 0.87, "guest_to_neighbours_A": {"Au": [2.47, 2.51, 2.58, 2.62, 2.8]}, "guest_Voronoi_volume_A3": 19.5, "largest_move_of_the_host_A": 0.4, "guest_Bader_charge_e": -0.35, "segregation_energy_eV": -0.6}}, {"form": "in place of Au, 1.0 Å from the plane", "r²SCAN": {"site_without_the_guest": {"neighbours": "11 Au at a mean 2.94 Å", "Voronoi_volume_A3": 18.9}, "guest_off_that_site_A": 0.85, "guest_to_neighbours_A": {"Au": [2.48, 2.51, 2.57, 2.66, 2.72]}, "guest_Voronoi_volume_A3": 19.4, "largest_move_of_the_host_A": 0.37, "guest_Bader_charge_e": -0.34, "segregation_energy_eV": -0.58}}, {"form": "in place of Au, 0.6 Å from the plane (the roomiest site)", "r²SCAN": {"site_without_the_guest": {"neighbours": "12 Au at a mean 3.07 Å", "Voronoi_volume_A3": 20.0}, "guest_off_that_site_A": 0.67, "guest_to_neighbours_A": {"Au": [2.46, 2.52, 2.53, 2.68]}, "guest_Voronoi_volume_A3": 20.2, "largest_move_of_the_host_A": 0.37, "guest_Bader_charge_e": -0.34, "segregation_energy_eV": -0.57}}, {"form": "in place of Au, 1.6 Å from the plane", "r²SCAN": {"site_without_the_guest": {"neighbours": "12 Au at a mean 3.02 Å", "Voronoi_volume_A3": 19.2}, "guest_off_that_site_A": 0.6, "guest_to_neighbours_A": {"Au": [2.53, 2.54, 2.58, 2.61, 2.81, 3.13]}, "guest_Voronoi_volume_A3": 18.8, "largest_move_of_the_host_A": 0.34, "guest_Bader_charge_e": -0.35, "segregation_energy_eV": -0.56}}, {"form": "in place of Au, 2.5 Å from the plane (the tightest site)", "r²SCAN": {"site_without_the_guest": {"neighbours": "11 Au at a mean 2.87 Å", "Voronoi_volume_A3": 17.2}, "guest_off_that_site_A": 0.65, "guest_to_neighbours_A": {"Au": [2.53, 2.54, 2.61, 2.61, 2.67, 2.96, 2.98]}, "guest_Voronoi_volume_A3": 17.2, "largest_move_of_the_host_A": 0.2, "guest_Bader_charge_e": -0.34, "segregation_energy_eV": -0.36}}], "lowest_form": {"segregation_energy_eV": {"r²SCAN": -0.66, "PBEsol": -0.76, "RPBE": -0.59}, "agreement": "The methods agree on the sign. In r²SCAN, PBEsol and RPBE the boundary binds the guest. They span 0.17 eV, or 22% of the largest."}, "cohesion": {"method": "The cell is parted at the weakest cut that was found for the clean boundary (others may be as weak) by 13 Å of vacuum, with a dipole correction, and relaxed. The change in the work of separation is the guest's energy on the faces less that in its lowest form at the boundary (Rice and Wang's measure), so a positive one strengthens it and a negative one embrittles it. This is ideal brittle parting, with no plasticity, and it matters only as far as the guest gathers there. r²SCAN relaxed 5 of the potential's forms on the faces.", "lab_check": "This sort passed its lab check, of the sign of a guest's effect on cohesion in metals. Most of those measurements are loose, and the size of the change is unchecked.", "with_the_guest_in_its_lowest_form_on_or_just_under_either_face": {"form": "added, 1.0 Å beyond the outermost plane of a face", "r²SCAN": {"guest_to_neighbours_A": {"Au": [2.35, 2.44, 2.45]}, "largest_move_of_the_host_A": 0.37, "guest_Bader_charge_e": -0.34, "change_in_work_function_eV": 0.26, "segregation_energy_eV": -2.11}, "change_in_work_of_separation_eV_per_guest": {"r²SCAN": -1.45, "PBEsol": -1.45, "RPBE": -1.31}, "at_this_coverage": {"r²SCAN": {"J_m2": -0.31, "percent_of_the_clean_work": -18.5}}, "agreement": "The methods agree on the sign. In r²SCAN, PBEsol and RPBE it lowers the work of separation of the boundary. They span 0.14 eV, or 10% of the largest."}, "with_the_guest_left_where_that_cut_finds_it": {"form": "0.9 Å beyond the outermost plane of a face, with one Au site left empty on the other face", "r²SCAN": {"site_without_the_guest": {"neighbours": "11 Au at a mean 3.02 Å", "Voronoi_volume_A3": 19.8}, "guest_to_neighbours_A": {"Au": [2.35, 2.37, 2.39]}, "largest_move_of_the_host_A": 0.76, "guest_Bader_charge_e": -0.31, "change_in_work_function_eV": 0.29, "segregation_energy_eV": -1.67}, "change_in_work_of_separation_eV_per_guest": {"r²SCAN": -1.01, "PBEsol": -0.81, "RPBE": -1.13}, "at_this_coverage": {"r²SCAN": {"J_m2": -0.21, "percent_of_the_clean_work": -12.9}}, "agreement": "The methods agree on the sign. In r²SCAN, PBEsol and RPBE it lowers the work of this parting, which isn't the easiest. They span 0.32 eV, or 28% of the largest."}}, "structure": {"about": "The lowest form at the boundary, relaxed in r²SCAN, in Å, from the guest outwards. The boundary is normal to z.", "cell": [[8.249, 0.0, 0.0], [0.0, 9.223, 0.0], [0.0, 0.0, 27.448]], "atoms": "S 0.00 0.00 0.00; Au 1.56 1.80 0.25; Au -0.90 0.40 -2.26; Au 1.23 -1.73 -1.34; Au -0.55 1.16 2.30; Au -2.39 -0.84 1.33; Au 3.17 -0.79 0.38; Au -3.11 1.19 -0.42; Au -0.89 -3.26 -0.25; Au -0.61 3.12 -1.32; Au -2.86 -1.54 -1.40; Au -0.43 -1.69 3.11; Au 1.47 -2.91 1.50; Au 3.22 0.28 -2.27; Au 1.28 2.14 -3.17; Au -0.78 -2.45 -3.18; Au -0.10 3.89 1.41; Au 1.60 0.08 3.95; Au 1.25 -0.62 -4.10; Au 3.70 1.23 2.18; Au 1.51 2.82 3.39; Au -2.73 3.80 0.31; Au 3.32 3.11 -1.43; Au -2.61 0.17 4.02; Au -2.86 2.18 -3.19; Au -2.51 -3.46 2.21; Au 3.43 -3.42 -0.53; Au 3.59 -1.71 3.00; Au -2.56 3.03 3.08; Au 1.29 -4.33 -2.31; Au -2.85 -0.61 -4.16; Au 2.97 3.90 1.38; Au -0.77 1.20 -5.01; Au 3.33 -2.45 -3.26; Au -0.61 2.02 5.03; Au -2.77 -4.29 -2.32; Au 1.58 -2.63 4.86; Au -0.75 3.98 -4.14; Au -0.53 -0.72 5.85; Au -0.48 -4.41 4.06; Au -2.61 -2.56 4.94; Au 3.34 1.20 -5.03; Au 1.29 -3.37 -5.09; Au -0.74 -1.55 -6.01; Au 3.64 2.03 5.01; Au 3.37 4.00 -4.17; Au -2.80 -3.37 -5.07; Au 1.31 3.05 -5.97; Au 3.58 -0.73 5.85; Au 3.61 -4.42 3.98; Au 1.49 1.13 6.79; Au 1.33 0.27 -6.92; Au 3.38 -1.54 -6.01; Au -2.81 3.04 -5.96; Au 1.52 3.92 5.97; Au -2.63 1.12 6.84; Au -2.80 0.28 -6.93; Au -2.62 3.91 5.92; Au -0.56 -3.47 6.78; Au 1.50 -1.64 7.68; Au -0.73 2.08 -7.75; Au -0.74 -4.33 -6.91; Au -2.64 -1.64 7.70; Au -0.58 2.98 7.77; Au 1.34 -2.47 -7.86; Au 3.56 -3.48 6.79; Au -0.58 0.22 8.65; Au -2.77 -2.47 -7.85; Au 3.39 2.09 -7.81; Au 3.40 -4.31 -6.89; Au -0.71 -0.60 -8.84; Au 3.54 2.99 7.77; Au 3.51 0.23 8.62; Au 3.41 -0.66 -8.79; Au 1.40 3.97 -8.70; Au 1.47 -4.39 8.71; Au -0.60 -2.57 9.50; Au 1.34 1.17 -9.73; Au 1.44 2.08 9.60; Au -2.83 3.95 -8.70; Au -2.66 -4.39 8.70; Au -2.74 1.17 -9.73; Au -2.67 2.08 9.60; Au -0.69 -3.35 -9.70; Au 3.52 -2.57 9.57; Au 1.49 -0.70 10.45; Au -2.74 -0.69 10.43; Au 3.43 -3.43 -9.67; Au -0.69 3.15 -10.34; Au 1.29 -1.56 -10.66; Au -2.66 -1.56 -10.66; Au -0.64 3.97 10.58; Au -0.64 1.24 11.44; Au 3.43 2.95 -10.63; Au 3.50 3.90 10.55; Au 3.48 1.14 11.41; Au 3.45 0.22 -11.51; Au 1.39 -3.46 11.48; Au -0.66 -1.47 12.09; Au -0.68 -0.27 -12.24; Au -2.67 -3.47 11.49; Au 1.44 -4.45 -11.50; Au 0.85 2.12 -12.36; Au -2.79 -4.44 -11.50; Au -2.20 2.13 -12.36; Au 1.31 3.04 12.41; Au 3.47 -1.67 12.38; Au 3.45 -2.43 -12.30; Au -2.63 3.03 12.41; Au 1.44 0.17 13.25; Au -2.79 0.17 13.24; Au 0.85 -2.49 -13.35; Au -2.20 -2.49 -13.35; Au 3.45 2.18 -13.41; Au -0.68 4.34 -13.46; Au 3.45 -4.39 13.26"}, "run_times": ["relaxations with the learned potential PET-MAD, which propose the guest's sites, 3 runs (108 to 116 atoms): 126 to 337 s each on 16 vCPUs (AMD EPYC, Intel Xeon).", "r²SCAN relaxation, 15 runs (108 to 117 atoms): 86 to 1,114 s each on 8 vCPUs (AMD EPYC, AMD EPYC 9755, Intel Xeon).", "r²SCAN single point, with a search for lower electronic states, in the DFT code (108 atoms): 35 s on one H200.", "r²SCAN single point, with a search for lower electronic states, in the DFT code, 11 runs (108 to 116 atoms): 214 to 1,155 s each on 16 vCPUs (AMD EPYC 9755, Intel Xeon, Intel Xeon 6975P-C).", "PBEsol stresses of the perfect crystal, for its lattice, in the DFT code (1 atoms): 5 s on 16 vCPUs (AMD EPYC).", "PBEsol single point, with a search for lower electronic states, in the DFT code, 6 runs (108 to 117 atoms): 18 to 31 s each on one H100.", "PBEsol single point, with a search for lower electronic states, in the DFT code (108 atoms): 21 s on one H200.", "RPBE stresses of the perfect crystal, for its lattice, in the DFT code (1 atoms): 8 s on 16 vCPUs (AMD EPYC).", "RPBE single point, with a search for lower electronic states, in the DFT code, 7 runs (108 to 117 atoms): 12 to 35 s each on one H100.", "r²SCAN relaxation (116 atoms): 128 s on 16 vCPUs (AMD EPYC).", "r²SCAN relaxation, 10 runs (116 to 117 atoms): 13 to 22 s each on one H100.", "r²SCAN single point, with a search for lower electronic states, in the DFT code, 3 runs (116 to 117 atoms): 48 to 50 s each on one H100."]}